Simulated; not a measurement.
{"series": "Adsorption of chlorinating gases on hydroxylated monoclinic HfO₂(001), with 7.6 bridging OH per nm²", "what_changes": "the gas", "about": "These values are gathered from the members' own records, and the series may have further members that aren't given here. A pair of members is compared in the methods that have both. The methods disagree on it if two put it in opposite orders, each by more than any stated margin, and it's otherwise too close to tell if one is within that margin. Signs are counted likewise. A percentage is null where the mean size is within the margin. Agreement between methods doesn't show that they're right.", "quantities": [{"quantity": "adsorption energy, in eV", "methods_and_checks": ["Plane-wave PAW DFT, with one adsorbate in a periodic slab's cell. A learned potential proposed the poses, r²SCAN+rVV10 relaxed the best, and the other functionals took its lowest structure, which they relaxed again on metals and left as it was elsewhere, so another form may be lower in them. Each value is for the lowest structure found in which the adsorbate stays whole, counted from the clean slab and the free adsorbate, and is negative for binding. A member that reacted in every start, or in effect in its lowest structure, is missing. Reactions weren't searched for and no barrier was calculated, so a member with no remark on a lower product may be only metastable too. Members can also differ in their cell, as each one's coverage shows, and unlike surfaces in their slab's thickness and in how fully they're ended."], "members": [{"member": "HCl", "note": "0.9 per nm²; hydrogen-bonded; the search also met a lower product of a reaction, at -1.60 eV in r²SCAN+rVV10; its class is unchecked against measurements", "r²SCAN+rVV10": -0.4, "rev-vdW-DF2": -0.34, "RPBE-D3": -0.33, "HSE06-D3": -0.4, "ωB97M-V": -0.31}, {"member": "Cl2", "note": "0.9 per nm²; Cl bonded to the surface's Hf at 2.80 Å, hydrogen-bonded; its class is unchecked against measurements", "r²SCAN+rVV10": -0.62, "rev-vdW-DF2": -0.55, "RPBE-D3": -0.4, "HSE06-D3": -0.52, "ωB97M-V": -0.36}, {"member": "BCl3", "note": "0.9 per nm²; B bonded to the surface's O at 1.41 Å, hydrogen-bonded; its class is unchecked against measurements", "r²SCAN+rVV10": -2.03, "rev-vdW-DF2": -1.75, "RPBE-D3": -1.5, "HSE06-D3": -2.18, "ωB97M-V": -2.11}], "agreement": {"margin": 0.05, "all methods": {"on_each_member's_sign": {"agree": 3, "disagree": 0}, "on_each_pair's_order": {"agree": 2, "disagree": 0, "too_close_to_tell": 1}}, "rev-vdW-DF2 against r²SCAN+rVV10": {"on_each_member's_sign": {"agree": 3, "disagree": 0}, "on_each_pair's_order": {"agree": 3, "disagree": 0}, "mean_difference": 0.137, "mean_absolute_difference_as_percent_of_the_mean_size": 13.4, "mean_absolute_difference_in_changes_between_members_as_percent_of_their_mean_size": 13.5}, "RPBE-D3 against r²SCAN+rVV10": {"on_each_member's_sign": {"agree": 3, "disagree": 0}, "on_each_pair's_order": {"agree": 3, "disagree": 0}, "mean_difference": 0.273, "mean_absolute_difference_as_percent_of_the_mean_size": 26.9, "mean_absolute_difference_in_changes_between_members_as_percent_of_their_mean_size": 28.2}, "HSE06-D3 against r²SCAN+rVV10": {"on_each_member's_sign": {"agree": 3, "disagree": 0}, "on_each_pair's_order": {"agree": 3, "disagree": 0}, "mean_difference": -0.0167, "mean_absolute_difference_as_percent_of_the_mean_size": 8.2, "mean_absolute_difference_in_changes_between_members_as_percent_of_their_mean_size": 15.3}, "ωB97M-V against r²SCAN+rVV10": {"on_each_member's_sign": {"agree": 3, "disagree": 0}, "on_each_pair's_order": {"agree": 2, "disagree": 0, "too_close_to_tell": 1}, "mean_difference": 0.09, "mean_absolute_difference_as_percent_of_the_mean_size": 14.1, "mean_absolute_difference_in_changes_between_members_as_percent_of_their_mean_size": 20.9}}}]}